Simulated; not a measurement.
{"material": "HfGa3", "structure_type": "space group I4/mmm", "space_group": "I4/mmm (139)", "method": "Plane-wave PAW DFT, on a perfect, fully ordered crystal. r²SCAN, PBEsol and RPBE each relaxed it at 0 K within its space group, and searched its primitive cell for a lower electronic or magnetic state. Each keeps its own lattice. The main method is r²SCAN, whose lattice and moments any further method takes, with no such search. Spin–orbit coupling is left out unless it's named. The values are thermal means at 295 K over the interpolated bands' Fermi surface, of both spins. ρλ is the resistivity times the mean free path if every state has the same path, and at equal specularity and reflection a lower one usually means that walls and grain boundaries cost less. Its mean is that of the mean conductivity. The ballistic conductance is per area of the named plane. Sheets are counted in the double-zone scheme where the space group sticks bands together. These values have no lab check of their own.", "conventional_cell_by_method": {"r²SCAN": {"a_A": 3.858, "c_A": 9.023}, "PBEsol": {"a_A": 3.844, "c_A": 8.9549}, "RPBE": {"a_A": 3.9375, "c_A": 9.1746}}, "primitive_cell_in_r²SCAN": {"vectors_A": [[-1.929, 1.929, 4.5115], [1.929, -1.929, 4.5115], [1.929, 1.929, -4.5115]], "fractional_sites": [["Hf", 0.0, 0.0, 0.0], ["Ga", 0.5, 0.5, 0.0], ["Ga", 0.75, 0.25, 0.5], ["Ga", 0.25, 0.75, 0.5]]}, "by_method": {"r²SCAN": {"rho_lambda_1e-16_ohm_m2": {"along a": 14.5, "along c": 16.3, "mean": 15.0}, "ballistic_conductance_1e15_S_m2": {"(001)": 0.463, "(100)": 0.526, "(110)": 0.48, "(101)": 0.525, "(111)": 0.484, "mean over all planes": 0.499}, "area_of_both_spins_per_A2": 20.3, "mean_speed_1e5_m_s": 9.46, "states_per_eV_and_atom": 0.237}, "PBEsol": {"rho_lambda_1e-16_ohm_m2": {"along a": 14.3, "along c": 16.1, "mean": 14.9}, "ballistic_conductance_1e15_S_m2": {"(001)": 0.467, "(100)": 0.532, "(110)": 0.483, "(101)": 0.531, "(111)": 0.488, "mean over all planes": 0.504}, "area_of_both_spins_per_A2": 20.5, "mean_speed_1e5_m_s": 8.8, "states_per_eV_and_atom": 0.253}, "RPBE": {"rho_lambda_1e-16_ohm_m2": {"along a": 14.6, "along c": 16.7, "mean": 15.3}, "ballistic_conductance_1e15_S_m2": {"(001)": 0.453, "(100)": 0.52, "(110)": 0.475, "(101)": 0.517, "(111)": 0.478, "mean over all planes": 0.492}, "area_of_both_spins_per_A2": 20.0, "mean_speed_1e5_m_s": 8.6, "states_per_eV_and_atom": 0.272}, "r²SCAN with spin–orbit coupling": {"rho_lambda_1e-16_ohm_m2": {"along a": 14.6, "along c": 16.3, "mean": 15.1}, "ballistic_conductance_1e15_S_m2": {"(001)": 0.462, "(100)": 0.522, "(110)": 0.476, "(101)": 0.521, "(111)": 0.48, "mean over all planes": 0.495}, "area_of_both_spins_per_A2": 20.2, "mean_speed_1e5_m_s": 9.41, "states_per_eV_and_atom": 0.236}, "LAK": {"rho_lambda_1e-16_ohm_m2": {"along a": 14.5, "along c": 16.4, "mean": 15.1}, "ballistic_conductance_1e15_S_m2": {"(001)": 0.462, "(100)": 0.525, "(110)": 0.481, "(101)": 0.523, "(111)": 0.484, "mean over all planes": 0.498}, "area_of_both_spins_per_A2": 20.3, "mean_speed_1e5_m_s": 9.78, "states_per_eV_and_atom": 0.229}, "TASK": {"rho_lambda_1e-16_ohm_m2": {"along a": 14.5, "along c": 16.1, "mean": 15.0}, "ballistic_conductance_1e15_S_m2": {"(001)": 0.467, "(100)": 0.527, "(110)": 0.483, "(101)": 0.526, "(111)": 0.486, "mean over all planes": 0.501}, "area_of_both_spins_per_A2": 20.4, "mean_speed_1e5_m_s": 10.3, "states_per_eV_and_atom": 0.219}, "HSE06": {"rho_lambda_1e-16_ohm_m2": {"along a": 14.5, "along c": 16.6, "mean": 15.2}, "ballistic_conductance_1e15_S_m2": {"(001)": 0.457, "(100)": 0.523, "(110)": 0.479, "(101)": 0.521, "(111)": 0.482, "mean over all planes": 0.495}, "area_of_both_spins_per_A2": 20.2, "mean_speed_1e5_m_s": 10.6, "states_per_eV_and_atom": 0.21}}, "mean_rho_lambda": {"range_across_methods_as_percent_of_their_mean": 2.5, "over_copper's_in_the_same_functional": {"r²SCAN": 2.29, "PBEsol": 2.28, "RPBE": 2.2, "r²SCAN with spin–orbit coupling": 2.3, "LAK": 2.28, "TASK": 2.28, "HSE06": 2.3}}, "sheets_in_r²SCAN_at_0_K_with_at_least_1_percent_of_the_area": [{"copies": 1, "form": "open", "percent_of_the_area": 72.0, "mean_speed_1e5_m_s": 10.3}, {"copies": 1, "form": "closed, around holes", "percent_of_the_area": 22.0, "mean_speed_1e5_m_s": 7.13}, {"copies": 4, "form": "closed, around holes", "percent_of_the_area": 5.6, "mean_speed_1e5_m_s": 7.44}], "percent_of_the_projected_states_within_0.1_eV_of_the_Fermi_level_in_r²SCAN": {"Hf d": 56, "Ga s": 5, "Ga p": 37, "Ga d": 1}, "run_times": ["r²SCAN relaxation of the crystal, with a search for lower electronic states, in the DFT code (4 atoms): 248 s on 32 vCPUs (AMD EPYC 9755).", "PBEsol relaxation of the crystal, with a search for lower electronic states, in the DFT code (4 atoms): 181 s on 32 vCPUs (Intel Xeon).", "RPBE relaxation of the crystal, with a search for lower electronic states, in the DFT code (4 atoms): 271 s on 32 vCPUs (AMD EPYC 9755).", "r²SCAN Fermi surface, in the DFT code (4 atoms): 26 s on 16 vCPUs (Intel Xeon 6975P-C).", "PBEsol Fermi surface, in the DFT code (4 atoms): 6 s on 16 vCPUs (AMD EPYC 9R45).", "RPBE Fermi surface, in the DFT code (4 atoms): 25 s on 16 vCPUs (Intel Xeon).", "r²SCAN with spin–orbit coupling Fermi surface, in the DFT code (4 atoms): 80 s on 16 vCPUs (Intel Xeon).", "LAK Fermi surface, in the DFT code (4 atoms): 9 s on 16 vCPUs (AMD EPYC 9R45).", "TASK Fermi surface, in the DFT code (4 atoms): 52 s on 16 vCPUs (Intel Xeon).", "HSE06 Fermi surface, in the DFT code (4 atoms): 45 s on 16 vCPUs (AMD EPYC)."]}